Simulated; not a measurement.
{"material": "Pm-3m PbTiO₃(100) on I-42m Cu₂CdSnS₄(001)", "family": "junctions of semiconductors and insulators", "design": {"substrate": "Cu2CdSnS4", "film": "PbTiO3 Pm-3m", "fit": 1}, "method": "One abrupt interface between two stoichiometric slabs in vacuum, at 0 K, with the film strained to the substrate. Indices are on the axes of each space group's standard setting. Each crystal was relaxed beforehand in r²SCAN+rVV10 in VASP. The learned potential PET-MAD ranked its faces and endings, and with D3 chose the arrangement, and but for magnetic metals and some other magnets set the film's thinning and inner displacements and each slab's far face, which DFT holds as they are. r²SCAN+rVV10 in our DFT code (PAW, 480 eV, dipole correction) relaxed up to 6 Å on each side of the interface, and the same atoms of each slab alone, for up to three pairs of endings. The values are those of the pair with the highest work of separation less the cost of its two cuts, which is the potential's less what the bare slabs gain in DFT. Band edges are those of the unstrained bulk crystals in HSE06, plus any spin–orbit shift from r²SCAN in VASP, lined up by the atoms' potentials in each slab's middle, and followed to the interface along any field there.", "check_against_measurements": {"summary": "The valence offsets were compared with published measurements on 103 pairs, whatever face was measured, and the conduction offsets on 40, many of them derived from measured gaps. They were 0.91 and 0.93 eV off (root mean square). Half of the valence offsets were within 0.38 eV, but 19 missed by over 1 eV, and the worst by 3.9 eV. Sorted afterwards, those with a face that is said to be made neutral by a partly filled plane, or with a warning of a field, did no better than predicting no change, and those with a gap of over 6 eV were about 1.2 eV off. The work and the dipole are unchecked. About a fifth of the library was added after this comparison: most of its magnets, ordered alloys and semimetals, every crystal of over 24 atoms, and those with Pr, Nd or a noble gas.", "properties": {"valence offset": {"bar": "missed, with a mean error in a change of 0.92 eV, against a bar of 0.35 and 1.76 for predicting no change", "least_change_taken_as_resolved": "0.95 eV"}, "conduction offset": {"bar": "missed, with a mean error in a change of 0.70 eV, against a bar of 0.35 and 1.42 for predicting no change", "least_change_taken_as_resolved": "0.95 eV"}}}, "warnings": ["Nothing tests how far the two crystals would react in time, or whether this interface could be grown. Other faces, endings or oxygen contents can give very different values."], "caution": "Some of these results are doubtful; see the notes after them.", "substrate": {"formula": "Cu2CdSnS4", "space_group": "I-42m", "lattice_lengths_A": [5.559, 5.559, 10.857], "face": "(001)", "cells_in_the_ending": 1, "outer_planes_before_relaxing": "Cu, S₂ at 1.2 Å, CdSn at 2.7 Å (the cut goes through a plane of Cu₂, and leaves it partly filled, with Cu)", "on_the_relaxed_bare_face": "each element's outermost atom lies at a depth of 0.0 Å for Cu, 0.1 Å for S, 1.6 Å for Cd and 1.6 Å for Sn", "hse06_gap_eV": 1.07, "r2scan_rvv10_gap_without_spin_orbit_coupling_eV": 0.29, "spin_orbit_coupling_included": true, "bare_ionisation_energy_eV": 5.59, "bare_electron_affinity_eV": 4.52}, "film": {"formula": "PbTiO3", "space_group": "Pm-3m", "lattice_lengths_A": [3.93, 3.93, 3.93], "face": "(100)", "cells_in_the_ending": 1, "outer_planes_before_relaxing": "TiO₂, PbO at 2.0 Å", "on_the_relaxed_bare_face": "each element's outermost atom lies at a depth of 0.0 Å for O, 0.1 Å for Ti and 1.8 Å for Pb", "note": "The lattice lengths are the unstrained crystal's, and the bare levels the strained film's.", "hse06_gap_eV": 2.71, "r2scan_rvv10_gap_without_spin_orbit_coupling_eV": 1.91, "spin_orbit_coupling_included": true, "bare_ionisation_energy_eV": 6.34, "bare_electron_affinity_eV": 3.63}, "fit": "2 cells of PbTiO₃(100) on 1 of Cu₂CdSnS₄(001), with [01-1] along [100], in 30.9 Å² and 90 atoms; the film is strained by +0.0% and +0.0% in the plane and +0.2% along its normal", "values": {"valence_offset_eV": -0.59, "conduction_offset_eV": 1.04, "work_of_separation_J_per_m2": 0.83, "shortest_distance_across_A": 1.95, "interface_dipole_eV": 0.15, "alignment": "straddling (type I), with the lower conduction edge in Cu₂CdSnS₄ and the higher valence edge in Cu₂CdSnS₄"}, "standard_errors": {}, "definitions": {"valence_offset_eV": "The film's valence edge less the substrate's.", "conduction_offset_eV": "The film's conduction edge less the substrate's.", "work_of_separation_J_per_m2": "The energy to part the interface into two relaxed slabs, with the film still strained.", "shortest_distance_across_A": "The shortest distance between an atom of the substrate and one of the film.", "interface_dipole_eV": "How far joining raises the film's levels against the substrate's, from where a common vacuum level puts them."}, "search": ["the learned potential PET-MAD, with D3's dispersion, relaxed 32 placings of 2 pairs of endings, and has a work of separation of 0.85 J/m² for this one", "Cu₂CdSnS₄ ends, before relaxing and in one cell of its face, in Cu, S₂ at 1.2 Å, CdSn at 2.7 Å (the cut goes through a plane of Cu₂, and leaves it partly filled, with Cu)", "PbTiO₃ ends, before relaxing and in one cell of its face, in TiO₂, PbO at 2.0 Å"], "other_endings": ["in the same DFT with PbTiO₃ ending in PbO, TiO₂ at 2.0 Å, which ranks 0.26 J/m² behind: valence offset −1.04 eV, conduction offset +0.60 eV, dipole −1.32 eV and work of separation 0.54 J/m², with a bare ionisation energy of 5.31 eV for PbTiO₃ and O–Cu nearest across (its joined cell's furthest atom, of O, moved 0.38 Å)"], "bonding": "shortest distance across 1.95 Å (O–Cu, the film's atom first); contacts within 1.17 times their covalent radii and 0.7 Å of both atoms' shortest: O–Cu 3.2 per nm² at 1.95 Å, Ti–S 6.5 per nm² at 2.76–2.77 Å", "structure": {"cell_A": [[5.559, 0.0, 0.0], [0.0, 5.559, 0.0], [0.0, 0.0, 60.48]], "symbols": "Cu S S Cd Sn S S Cu Cu S S Cd Sn S S Cu Cu S S Cd Sn S S Cu Cu S S Cd Sn S S Cu Cu S S Cd Sn S S Cu Pb O Ti O O Pb O Ti O O Pb O Ti O O Pb O Ti O O Pb O Ti O O Pb O Ti O O Pb O Ti O O Pb O Ti O O Pb O Ti O O Pb O Ti O O", "substrate_atoms": 40, "positions_from_the_learned_potential_A": [[0.0, 2.79, 7.71], [4.01, 1.35, 7.79], [1.57, 4.21, 7.79], [0.0, 5.56, 9.3], [2.78, 2.78, 9.33], [1.44, 1.43, 10.85], [4.13, 4.12, 10.85], [2.78, 5.55, 12.02], [0.0, 2.77, 12.03], [1.34, 4.22, 13.22], [4.22, 1.34, 13.22], [2.78, 2.78, 14.74], [5.56, 5.56, 14.74], [4.22, 4.22, 16.26], [1.34, 1.34, 16.26], [5.56, 2.78, 17.46], [2.78, 5.56, 17.46], [4.12, 1.44, 18.65], [1.44, 4.12, 18.65], [5.56, 5.56, 20.17], [2.78, 2.78, 20.17], [1.44, 1.44, 21.69], [4.12, 4.12, 21.69], [2.78, 5.56, 22.89], [5.56, 2.78, 22.89], [1.34, 4.22, 24.08], [4.22, 1.34, 24.08], [2.78, 2.78, 25.6], [5.56, 5.56, 25.6], [4.22, 4.22, 27.12], [1.34, 1.34, 27.12], [0.0, 2.78, 28.3], [2.78, 5.56, 28.32], [4.11, 1.46, 29.49], [1.44, 4.1, 29.49], [5.54, 5.55, 30.96], [2.77, 2.77, 31.04], [1.51, 1.3, 32.48], [4.08, 4.2, 32.48], [5.55, 2.73, 33.15], [1.82, 4.35, 52.74], [1.32, 1.36, 52.77], [1.55, 1.46, 50.9], [2.73, 2.85, 50.86], [5.5, 2.74, 50.88], [1.65, 4.25, 48.84], [1.35, 1.4, 48.87], [1.43, 1.42, 46.91], [2.82, 2.81, 46.91], [0.04, 2.81, 46.91], [1.43, 4.2, 44.94], [1.43, 1.42, 44.94], [1.43, 1.42, 42.98], [2.82, 2.81, 42.98], [0.04, 2.81, 42.98], [1.43, 4.2, 41.01], [1.43, 1.42, 41.01], [1.44, 1.52, 39.07], [2.79, 2.78, 39.06], [5.55, 2.71, 39.08], [1.47, 4.36, 36.99], [1.37, 1.35, 37.08], [1.53, 1.5, 35.21], [2.81, 2.75, 35.15], [0.02, 2.73, 35.14], [4.6, 1.57, 52.74], [4.1, 4.14, 52.77], [4.33, 4.24, 50.9], [5.51, 0.07, 50.86], [2.72, 5.52, 50.88], [4.43, 1.47, 48.84], [4.13, 4.18, 48.87], [4.21, 4.2, 46.91], [0.04, 0.03, 46.91], [2.82, 0.03, 46.91], [4.21, 1.42, 44.94], [4.21, 4.2, 44.94], [4.21, 4.2, 42.98], [0.04, 0.03, 42.98], [2.82, 0.03, 42.98], [4.21, 1.42, 41.01], [4.21, 4.2, 41.01], [4.22, 4.3, 39.07], [0.07, 5.5, 39.08], [2.83, 5.55, 39.05], [4.3, 1.6, 36.98], [4.23, 4.11, 37.08], [4.22, 4.34, 35.21], [0.01, 5.52, 35.09], [2.79, 5.53, 35.22]], "relaxed_positions_A": [[0.0, 2.79, 7.71], [4.01, 1.35, 7.79], [1.57, 4.21, 7.79], [0.0, 5.56, 9.3], [2.78, 2.78, 9.33], [1.44, 1.43, 10.85], [4.13, 4.12, 10.85], [2.78, 5.55, 12.02], [0.0, 2.77, 12.03], [1.34, 4.22, 13.22], [4.22, 1.34, 13.22], [2.78, 2.78, 14.74], [5.56, 5.56, 14.74], [4.22, 4.22, 16.26], [1.34, 1.34, 16.26], [5.56, 2.78, 17.46], [2.78, 5.56, 17.46], [4.12, 1.44, 18.65], [1.44, 4.12, 18.65], [5.56, 5.56, 20.17], [2.78, 2.78, 20.17], [1.44, 1.44, 21.69], [4.12, 4.12, 21.69], [2.78, 5.56, 22.89], [5.56, 2.78, 22.89], [1.34, 4.22, 24.08], [4.22, 1.34, 24.08], [2.78, 2.78, 25.6], [5.56, 5.56, 25.6], [4.22, 4.22, 27.12], [1.34, 1.34, 27.12], [-0.0, 2.78, 28.3], [2.78, 5.56, 28.31], [4.11, 1.45, 29.49], [1.45, 4.1, 29.49], [5.55, 5.55, 30.96], [2.77, 2.77, 31.04], [1.49, 1.32, 32.5], [4.07, 4.2, 32.49], [5.54, 2.74, 33.23], [1.82, 4.36, 52.78], [1.32, 1.37, 52.81], [1.56, 1.47, 50.95], [2.73, 2.86, 50.91], [5.5, 2.75, 50.93], [1.65, 4.26, 48.88], [1.35, 1.41, 48.92], [1.43, 1.43, 46.96], [2.82, 2.82, 46.96], [0.05, 2.82, 46.96], [1.43, 4.21, 44.99], [1.43, 1.43, 44.99], [1.43, 1.43, 43.02], [2.82, 2.82, 43.02], [0.05, 2.82, 43.02], [1.43, 4.21, 41.05], [1.43, 1.43, 41.05], [1.46, 1.51, 39.12], [2.81, 2.77, 39.09], [5.57, 2.75, 39.12], [1.5, 4.33, 37.03], [1.36, 1.36, 37.12], [1.54, 1.48, 35.25], [2.81, 2.76, 35.19], [0.02, 2.77, 35.18], [4.6, 1.58, 52.78], [4.1, 4.15, 52.81], [4.34, 4.25, 50.95], [5.51, 0.08, 50.91], [2.72, 5.53, 50.93], [4.43, 1.48, 48.88], [4.13, 4.19, 48.92], [4.21, 4.21, 46.96], [0.05, 0.04, 46.96], [2.82, 0.04, 46.96], [4.21, 1.43, 44.99], [4.21, 4.21, 44.99], [4.21, 4.21, 43.02], [0.05, 0.04, 43.02], [2.82, 0.04, 43.02], [4.21, 1.43, 41.05], [4.21, 4.21, 41.05], [4.24, 4.29, 39.12], [0.04, 5.54, 39.12], [2.8, 5.54, 39.09], [4.31, 1.58, 37.03], [4.22, 4.14, 37.12], [4.24, 4.33, 35.25], [0.0, 5.55, 35.1], [2.78, 5.54, 35.27]], "largest_force_eV_per_A": 0.068}, "notes_on_the_results": {"known_limit": "Our DFT code often warns that a k-mesh, which is shifted off Γ, lacks the crystal's symmetry. For 107 bulk crystals with that warning, the HSE06 gaps were within 0.1 eV of VASP's. Its effect on the slabs is untested. ", "warnings": ["Cu₂CdSnS₄'s bare levels, and so the dipole, are those of its partly filled plane, and may be far from a real surface's. So may the line-up, where the crystals hardly bond."]}, "run_times": ["structure search with the learned potential PET-MAD and D3 (90 atoms): 185 s on 16 vCPUs (AMD EPYC).", "r²SCAN+rVV10 potentials and edges of a bulk crystal in our DFT code, 2 runs (5 to 8 atoms): 5 to 7 s each on 16 vCPUs (AMD EPYC).", "HSE06 band edges of a bulk crystal in our DFT code, 2 runs (5 to 8 atoms): 5 to 10 s each on 16 vCPUs (AMD EPYC).", "r²SCAN+rVV10 relaxation of a slab in our DFT code, 5 runs (40 to 90 atoms): 87 to 938 s each on 16 vCPUs (Intel Xeon).", "r²SCAN+rVV10 single point of a slab in our DFT code, 5 runs (40 to 90 atoms): 24 to 411 s each on 16 vCPUs (AMD EPYC, Intel Xeon)."]}